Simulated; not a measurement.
{"series": "The ideal strength of hcp Co in tension along [0 0 0 1], by pressure", "what_changes": "the hydrostatic pressure", "about": "These values are gathered from the members' own records, and the series may have further members that aren't given here. A pair of members is compared in the methods that have both. The methods disagree on it if two put it in opposite orders, each by more than any stated margin, and it's otherwise too close to tell if one is within that margin. Signs are counted likewise. A percentage is null where the mean size is within the margin. Agreement between methods doesn't show that they're right.", "quantities": [{"quantity": "the peak stress, in GPa", "methods_and_checks": [{"for": ["-2 GPa", "4 GPa", "8 GPa"], "about": "The ideal strength is the first peak of the true stress against the engineering strain, along a path that keeps the cell's periodicity and the symmetry that the load leaves. It is an upper bound for a crystal with no defects, and real ones usually fail far below it. Each functional followed its own path in VASP 6.6.1 (a patched build). Values of this sort haven't been checked against measurements."}, {"for": ["0 GPa"], "about": "The ideal strength is the first peak of the true stress against the engineering strain, along a path that keeps the cell's periodicity and the symmetry that the load leaves. It is an upper bound for a crystal with no defects, and real ones usually fail far below it. Each functional followed its own path in VASP 6.6.1 (a patched build). On the cases calculated so far, the main method missed its check against published measurements, most of them taken from abstracts or at second hand: the limit in tension should be at least the strength of the best whiskers, nanowires and sheets, and was 2.4 times that at the median of 31 axes. But it was over 10% below in 5, mostly fcc metals along [1 1 0], whose measurements are themselves doubtful. Over all, the order was right in 84% of the pairs whose measurements differ by over 30%."}], "members": [{"member": "-2 GPa", "note": "In PBEsol the path becomes unstable at about 10.1% strain and 28.5 GPa, which is 73% of its highest stress, by a soft phonon at q = (0.667, -0.333, 0.5). Beyond that the crystal would leave this path. It may fail there, or turn into a less symmetric form that carries more, which wasn't followed. r²SCAN wrongly puts hcp Co 33 meV an atom above fcc, and in it the basal planes gain about 4 meV an atom by pairing up, even with no load. Where the load's symmetry allows, its path falls into that form, so an early peak of its own is probably the functional's fault.", "PBEsol": 38.9, "r2SCAN": 36.0, "RPBE": 30.4}, {"member": "0 GPa", "note": "In PBEsol the path becomes unstable at about 10.4% strain and 30.0 GPa, which is 74% of its highest stress, by a soft phonon at q = (0.667, -0.333, 0.5). Beyond that the crystal would leave this path. It may fail there, or turn into a less symmetric form that carries more, which wasn't followed. r²SCAN wrongly puts hcp Co 33 meV an atom above fcc, and in it the basal planes gain about 4 meV an atom by pairing up, even with no load. Where the load's symmetry allows, its path falls into that form, so an early peak of its own is probably the functional's fault.", "PBEsol": 40.8, "r2SCAN": 38.1, "RPBE": 32.4}, {"member": "4 GPa", "note": "In PBEsol the path becomes unstable at about 10.8% strain and 33.0 GPa, which is 74% of its highest stress, by a soft phonon at q = (0.667, -0.333, 0.5). Beyond that the crystal would leave this path. It may fail there, or turn into a less symmetric form that carries more, which wasn't followed. r²SCAN wrongly puts hcp Co 33 meV an atom above fcc, and in it the basal planes gain about 4 meV an atom by pairing up, even with no load. Where the load's symmetry allows, its path falls into that form, so an early peak of its own is probably the functional's fault.", "PBEsol": 44.5, "r2SCAN": 42.4, "RPBE": 36.2}, {"member": "8 GPa", "note": "In PBEsol the path becomes unstable at about 11.2% strain and 35.9 GPa, which is 74% of its highest stress, by a soft phonon at q = (0.667, -0.333, 0.5). Beyond that the crystal would leave this path. It may fail there, or turn into a less symmetric form that carries more, which wasn't followed. r²SCAN wrongly puts hcp Co 33 meV an atom above fcc, and in it the basal planes gain about 4 meV an atom by pairing up, even with no load. Where the load's symmetry allows, its path falls into that form, so an early peak of its own is probably the functional's fault.", "PBEsol": 48.4, "r2SCAN": 46.5, "RPBE": 40.1}], "agreement": {"margin": 0.2, "all methods": {"on_each_member's_sign": {"agree": 4, "disagree": 0}, "on_each_pair's_order": {"agree": 6, "disagree": 0}}, "r2SCAN against PBEsol": {"on_each_member's_sign": {"agree": 4, "disagree": 0}, "on_each_pair's_order": {"agree": 6, "disagree": 0}, "mean_difference": -2.4, "mean_absolute_difference_as_percent_of_the_mean_size": 5.6, "mean_absolute_difference_in_changes_between_members_as_percent_of_their_mean_size": 11.2}, "RPBE against PBEsol": {"on_each_member's_sign": {"agree": 4, "disagree": 0}, "on_each_pair's_order": {"agree": 6, "disagree": 0}, "mean_difference": -8.37, "mean_absolute_difference_as_percent_of_the_mean_size": 19.4, "mean_absolute_difference_in_changes_between_members_as_percent_of_their_mean_size": 2.2}}}, {"quantity": "the strain at the peak, in per cent", "methods_and_checks": [{"for": ["-2 GPa", "4 GPa", "8 GPa"], "about": "The ideal strength is the first peak of the true stress against the engineering strain, along a path that keeps the cell's periodicity and the symmetry that the load leaves. It is an upper bound for a crystal with no defects, and real ones usually fail far below it. Each functional followed its own path in VASP 6.6.1 (a patched build). Values of this sort haven't been checked against measurements."}, {"for": ["0 GPa"], "about": "The ideal strength is the first peak of the true stress against the engineering strain, along a path that keeps the cell's periodicity and the symmetry that the load leaves. It is an upper bound for a crystal with no defects, and real ones usually fail far below it. Each functional followed its own path in VASP 6.6.1 (a patched build). On the cases calculated so far, the main method missed its check against published measurements, most of them taken from abstracts or at second hand: the limit in tension should be at least the strength of the best whiskers, nanowires and sheets, and was 2.4 times that at the median of 31 axes. But it was over 10% below in 5, mostly fcc metals along [1 1 0], whose measurements are themselves doubtful. Over all, the order was right in 84% of the pairs whose measurements differ by over 30%."}], "members": [{"member": "-2 GPa", "note": "In PBEsol the path becomes unstable at about 10.1% strain and 28.5 GPa, which is 73% of its highest stress, by a soft phonon at q = (0.667, -0.333, 0.5). Beyond that the crystal would leave this path. It may fail there, or turn into a less symmetric form that carries more, which wasn't followed. r²SCAN wrongly puts hcp Co 33 meV an atom above fcc, and in it the basal planes gain about 4 meV an atom by pairing up, even with no load. Where the load's symmetry allows, its path falls into that form, so an early peak of its own is probably the functional's fault.", "PBEsol": 25.0, "r2SCAN": 30.0, "RPBE": 25.0}, {"member": "0 GPa", "note": "In PBEsol the path becomes unstable at about 10.4% strain and 30.0 GPa, which is 74% of its highest stress, by a soft phonon at q = (0.667, -0.333, 0.5). Beyond that the crystal would leave this path. It may fail there, or turn into a less symmetric form that carries more, which wasn't followed. r²SCAN wrongly puts hcp Co 33 meV an atom above fcc, and in it the basal planes gain about 4 meV an atom by pairing up, even with no load. Where the load's symmetry allows, its path falls into that form, so an early peak of its own is probably the functional's fault.", "PBEsol": 25.0, "r2SCAN": 30.0, "RPBE": 25.0}, {"member": "4 GPa", "note": "In PBEsol the path becomes unstable at about 10.8% strain and 33.0 GPa, which is 74% of its highest stress, by a soft phonon at q = (0.667, -0.333, 0.5). Beyond that the crystal would leave this path. It may fail there, or turn into a less symmetric form that carries more, which wasn't followed. r²SCAN wrongly puts hcp Co 33 meV an atom above fcc, and in it the basal planes gain about 4 meV an atom by pairing up, even with no load. Where the load's symmetry allows, its path falls into that form, so an early peak of its own is probably the functional's fault.", "PBEsol": 27.5, "r2SCAN": 32.5, "RPBE": 27.5}, {"member": "8 GPa", "note": "In PBEsol the path becomes unstable at about 11.2% strain and 35.9 GPa, which is 74% of its highest stress, by a soft phonon at q = (0.667, -0.333, 0.5). Beyond that the crystal would leave this path. It may fail there, or turn into a less symmetric form that carries more, which wasn't followed. r²SCAN wrongly puts hcp Co 33 meV an atom above fcc, and in it the basal planes gain about 4 meV an atom by pairing up, even with no load. Where the load's symmetry allows, its path falls into that form, so an early peak of its own is probably the functional's fault.", "PBEsol": 27.5, "r2SCAN": 32.5, "RPBE": 30.0}], "agreement": {"margin": 2.0, "all methods": {"on_each_member's_sign": {"agree": 4, "disagree": 0}, "on_each_pair's_order": {"agree": 4, "disagree": 0, "too_close_to_tell": 2}}, "r2SCAN against PBEsol": {"on_each_member's_sign": {"agree": 4, "disagree": 0}, "on_each_pair's_order": {"agree": 4, "disagree": 0, "too_close_to_tell": 2}, "mean_difference": 5.0, "mean_absolute_difference_as_percent_of_the_mean_size": 19.0, "mean_absolute_difference_in_changes_between_members_as_percent_of_their_mean_size": null}, "RPBE against PBEsol": {"on_each_member's_sign": {"agree": 4, "disagree": 0}, "on_each_pair's_order": {"agree": 4, "disagree": 0, "too_close_to_tell": 2}, "mean_difference": 0.625, "mean_absolute_difference_as_percent_of_the_mean_size": 2.4, "mean_absolute_difference_in_changes_between_members_as_percent_of_their_mean_size": null}}}]}